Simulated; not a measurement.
{"material": "Pca2₁ ZrO₂(100) on P2₁/m HfSe₃(001)", "family": "junctions of semiconductors and insulators", "design": {"substrate": "HfSe3", "film": "ZrO2 Pca2_1", "fit": 1}, "method": "One abrupt interface between two stoichiometric slabs in vacuum, at 0 K, with the film strained to the substrate. Indices are on the axes of each space group's standard setting. Each crystal was relaxed beforehand in r²SCAN+rVV10 in VASP. The learned potential PET-MAD ranked its faces and endings, and with D3 chose the arrangement, and but for magnetic metals and some other magnets set the film's thinning and inner displacements and each slab's far face, which DFT holds as they are. r²SCAN+rVV10 in our DFT code (PAW, 480 eV, dipole correction) relaxed up to 6 Å on each side of the interface, and the same atoms of each slab alone, for up to three pairs of endings. The values are those of the pair with the highest work of separation less the cost of its two cuts, which is the potential's less what the bare slabs gain in DFT. Band edges are those of the unstrained bulk crystals in HSE06, plus any spin–orbit shift from r²SCAN in VASP, lined up by the atoms' potentials in each slab's middle, and followed to the interface along any field there.", "check_against_measurements": {"summary": "The valence offsets were compared with published measurements on 103 pairs, whatever face was measured, and the conduction offsets on 40, many of them derived from measured gaps. They were 0.91 and 0.93 eV off (root mean square). Half of the valence offsets were within 0.38 eV, but 19 missed by over 1 eV, and the worst by 3.9 eV. Sorted afterwards, those with a face that is said to be made neutral by a partly filled plane, or with a warning of a field, did no better than predicting no change, and those with a gap of over 6 eV were about 1.2 eV off. The work and the dipole are unchecked. About a fifth of the library was added after this comparison: most of its magnets, ordered alloys and semimetals, every crystal of over 24 atoms, and those with Pr, Nd or a noble gas.", "properties": {"valence offset": {"bar": "missed, with a mean error in a change of 0.92 eV, against a bar of 0.35 and 1.76 for predicting no change", "least_change_taken_as_resolved": "0.95 eV"}, "conduction offset": {"bar": "missed, with a mean error in a change of 0.70 eV, against a bar of 0.35 and 1.42 for predicting no change", "least_change_taken_as_resolved": "0.95 eV"}}}, "warnings": ["Nothing tests how far the two crystals would react in time, or whether this interface could be grown. Other faces, endings or oxygen contents can give very different values."], "caution": "Some of these results are doubtful; see the notes after them.", "substrate": {"formula": "HfSe3", "space_group": "P2_1/m", "lattice_lengths_A": [5.377, 3.723, 9.495], "face": "(001)", "cells_in_the_ending": 1, "outer_planes_before_relaxing": "Se₂, Hf at 1.6 Å, Se at 2.6 Å", "on_the_relaxed_bare_face": "each element's outermost atom lies at a depth of 0.0 Å for Se and 1.6 Å for Hf", "hse06_gap_eV": 0.83, "r2scan_rvv10_gap_without_spin_orbit_coupling_eV": 0.45, "spin_orbit_coupling_included": true, "bare_ionisation_energy_eV": 5.63, "bare_electron_affinity_eV": 4.8}, "film": {"formula": "ZrO2", "space_group": "Pca2_1", "lattice_lengths_A": [5.272, 5.064, 5.085], "face": "(100)", "cells_in_the_ending": 1, "outer_planes_before_relaxing": "O, O at 0.5 Å, Zr at 1.1 Å, Zr at 1.4 Å (the cut goes through a plane of O₂, and leaves it partly filled, with O)", "on_the_relaxed_bare_face": "each element's outermost atom lies at a depth of 0.0 Å for O and 0.9 Å for Zr", "note": "The lattice lengths are the unstrained crystal's, and the bare levels the strained film's.", "hse06_gap_eV": 5.5, "r2scan_rvv10_gap_without_spin_orbit_coupling_eV": 4.39, "spin_orbit_coupling_included": true, "bare_ionisation_energy_eV": 8.44, "bare_electron_affinity_eV": 2.94}, "fit": "3 cells of ZrO₂(100) on 4 of HfSe₃(001), with [011] along [010], in 80.1 Å² and 222 atoms; the film is strained by +3.8% and −0.1% in the plane and −1.0% along its normal", "values": {"valence_offset_eV": -2.05, "conduction_offset_eV": 2.62, "work_of_separation_J_per_m2": 0.36, "shortest_distance_across_A": 3.08, "interface_dipole_eV": 0.76, "alignment": "straddling (type I), with the lower conduction edge in HfSe₃ and the higher valence edge in HfSe₃"}, "standard_errors": {}, "definitions": {"valence_offset_eV": "The film's valence edge less the substrate's.", "conduction_offset_eV": "The film's conduction edge less the substrate's.", "work_of_separation_J_per_m2": "The energy to part the interface into two relaxed slabs, with the film still strained.", "shortest_distance_across_A": "The shortest distance between an atom of the substrate and one of the film.", "interface_dipole_eV": "How far joining raises the film's levels against the substrate's, from where a common vacuum level puts them."}, "search": ["the learned potential PET-MAD, with D3's dispersion, relaxed 32 placings, and has a work of separation of 0.43 J/m² for this one", "HfSe₃ ends, before relaxing and in one cell of its face, in Se₂, Hf at 1.6 Å, Se at 2.6 Å", "ZrO₂ ends, before relaxing and in one cell of its face, in O, O at 0.5 Å, Zr at 1.1 Å, Zr at 1.4 Å (the cut goes through a plane of O₂, and leaves it partly filled, with O)"], "other_endings": [], "bonding": "shortest distance across 3.08 Å (O–Se, the film's atom first); contacts within 1.17 times their covalent radii and 0.7 Å of both atoms' shortest: Zr–Se 2.5 per nm² at 3.28 Å", "structure": {"cell_A": [[-7.446, 0.0, 0.0], [-3.723, -10.753, 0.0], [0.0, 0.0, 60.48]], "symbols": "Se Se Hf Se Se Hf Se Se Se Se Hf Se Se Hf Se Se Se Se Hf Se Se Hf Se Se Se Se Hf Se Se Hf Se Se Se Se Hf Se Se Hf Se Se Se Se Hf Se Se Hf Se Se Se Se Hf Se Se Hf Se Se Se Se Hf Se Se Hf Se Se Se Se Hf Se Se Hf Se Se Se Se Hf Se Se Hf Se Se Se Se Hf Se Se Hf Se Se Se Se Hf Se Se Hf Se Se O O Zr Zr O O O O Zr Zr O O O O Zr Zr O O O O Zr Zr O O O O Zr Zr O O O O Zr Zr O O O O Zr Zr O O O O Zr Zr O O O O Zr Zr O O O O Zr Zr O O O O Zr Zr O O O O Zr Zr O O O O Zr Zr O O O O Zr Zr O O O O Zr Zr O O O O Zr Zr O O O O Zr Zr O O O O Zr Zr O O O O Zr Zr O O O O Zr Zr O O O O Zr Zr O O", "substrate_atoms": 96, "positions_from_the_learned_potential_A": [[-6.51, -0.21, 7.71], [-6.52, -3.23, 7.74], [-4.66, -4.42, 9.34], [-4.65, -1.73, 10.32], [-6.52, -4.42, 11.31], [-6.52, -1.73, 12.29], [-4.65, -2.92, 13.89], [-4.65, -0.56, 13.92], [-6.52, -4.36, 17.13], [-6.52, -2.0, 17.16], [-4.65, -3.19, 18.76], [-4.65, -0.5, 19.74], [-6.52, -3.19, 20.73], [-6.52, -0.5, 21.71], [-4.65, -1.69, 23.3], [-4.65, -4.71, 23.34], [-6.52, -3.13, 26.55], [-6.52, -0.77, 26.58], [-4.65, -1.96, 28.18], [-4.65, -4.65, 29.16], [-6.51, -1.96, 30.14], [-6.51, -4.66, 31.13], [-4.66, -0.48, 32.62], [-4.64, -3.47, 32.73], [-2.79, -0.21, 7.71], [-2.8, -3.23, 7.74], [-8.38, -4.42, 9.34], [-0.93, -1.73, 10.32], [-2.79, -4.42, 11.31], [-2.79, -1.73, 12.29], [-8.38, -2.92, 13.89], [-0.93, -0.56, 13.92], [-2.79, -4.36, 17.13], [-2.79, -2.0, 17.16], [-8.38, -3.19, 18.76], [-0.93, -0.5, 19.74], [-2.79, -3.19, 20.73], [-2.79, -0.5, 21.71], [-0.93, -1.69, 23.3], [-8.38, -4.71, 23.34], [-2.79, -3.13, 26.55], [-2.79, -0.77, 26.58], [-0.93, -1.96, 28.18], [-8.37, -4.66, 29.15], [-2.79, -1.97, 30.14], [-2.79, -4.67, 31.12], [-0.91, -0.47, 32.69], [-8.38, -3.46, 32.65], [-6.51, -5.59, 7.71], [-6.52, -8.61, 7.74], [-4.66, -9.79, 9.34], [-4.65, -7.1, 10.32], [-6.52, -9.8, 11.31], [-6.52, -7.11, 12.29], [-4.65, -8.3, 13.89], [-4.65, -5.94, 13.92], [-6.52, -9.74, 17.13], [-6.52, -7.38, 17.16], [-4.65, -8.57, 18.76], [-4.65, -5.88, 19.74], [-6.52, -8.57, 20.73], [-6.52, -5.88, 21.71], [-4.65, -7.07, 23.3], [-4.65, -10.08, 23.34], [-6.52, -8.51, 26.55], [-6.52, -6.14, 26.58], [-4.65, -7.34, 28.18], [-4.65, -10.02, 29.16], [-6.52, -7.34, 30.16], [-6.52, -10.02, 31.12], [-4.65, -5.83, 32.74], [-4.66, -8.87, 32.76], [-2.79, -5.59, 7.71], [-10.24, -8.61, 7.74], [-8.38, -9.79, 9.34], [-8.38, -7.1, 10.32], [-10.24, -9.8, 11.31], [-2.79, -7.11, 12.29], [-8.38, -8.3, 13.89], [-8.38, -5.94, 13.92], [-10.24, -9.74, 17.13], [-2.79, -7.38, 17.16], [-8.38, -8.57, 18.76], [-8.38, -5.88, 19.74], [-10.24, -8.57, 20.73], [-2.79, -5.88, 21.71], [-8.38, -7.07, 23.3], [-8.38, -10.08, 23.34], [-10.24, -8.51, 26.55], [-2.79, -6.14, 26.58], [-8.38, -7.34, 28.18], [-8.37, -10.01, 29.15], [-2.79, -7.34, 30.15], [-10.23, -10.0, 31.12], [-8.37, -5.81, 32.79], [-8.37, -8.89, 32.8], [-4.66, -9.23, 52.77], [-8.29, -9.2, 52.62], [-4.62, -0.32, 51.79], [-8.35, -7.41, 51.7], [-6.45, -0.01, 50.99], [-2.81, -0.25, 50.79], [-4.69, -2.02, 50.19], [-8.26, -8.92, 49.92], [-10.27, -9.21, 49.29], [-6.44, -9.26, 49.04], [-5.92, -0.17, 48.39], [-2.63, -7.55, 48.03], [-4.48, -9.35, 47.67], [-7.72, -9.11, 47.25], [-4.58, -0.33, 46.68], [-8.43, -7.4, 46.37], [-10.08, -10.43, 45.83], [-2.89, -0.15, 45.33], [-4.75, -1.94, 45.12], [-8.22, -8.64, 44.62], [-10.29, -9.19, 44.09], [-6.44, -9.29, 43.78], [-5.85, -0.14, 43.21], [-2.64, -7.58, 42.71], [-4.5, -9.37, 42.52], [-7.72, -9.11, 42.03], [-4.58, -0.33, 41.46], [-8.43, -7.4, 41.15], [-10.08, -10.43, 40.61], [-2.88, -0.15, 40.18], [-4.74, -1.96, 39.82], [-8.24, -8.69, 39.42], [-10.25, -9.18, 38.85], [-6.47, -9.28, 38.56], [-6.02, -0.17, 37.96], [-2.75, -7.53, 37.61], [-4.63, -9.34, 37.02], [-8.01, -9.13, 36.81], [-4.67, -0.27, 36.16], [-8.48, -7.43, 35.9], [-6.45, -0.17, 35.27], [-2.87, -0.34, 35.08], [-8.39, -5.64, 52.77], [-4.57, -5.61, 52.62], [-4.62, -7.49, 51.79], [-4.63, -3.83, 51.7], [-6.45, -7.18, 50.99], [-2.81, -7.42, 50.79], [-4.69, -9.19, 50.19], [-4.54, -5.34, 49.92], [-6.55, -5.63, 49.29], [-2.72, -5.67, 49.04], [-5.92, -7.34, 48.39], [-6.35, -3.97, 48.03], [-8.2, -5.76, 47.67], [-3.99, -5.52, 47.25], [-4.58, -7.5, 46.68], [-4.71, -3.82, 46.37], [-6.36, -6.84, 45.83], [-2.89, -7.32, 45.33], [-4.75, -9.11, 45.12], [-4.49, -5.05, 44.62], [-6.57, -5.61, 44.09], [-2.72, -5.71, 43.78], [-5.85, -7.31, 43.21], [-6.37, -3.99, 42.71], [-8.23, -5.78, 42.52], [-3.99, -5.52, 42.03], [-4.58, -7.5, 41.46], [-4.71, -3.82, 41.15], [-6.36, -6.84, 40.61], [-2.88, -7.32, 40.17], [-4.74, -9.13, 39.81], [-4.52, -5.12, 39.42], [-6.53, -5.61, 38.85], [-2.75, -5.71, 38.56], [-6.01, -7.34, 37.94], [-6.46, -3.94, 37.63], [-8.34, -5.77, 37.05], [-4.29, -5.55, 36.81], [-4.65, -7.44, 36.12], [-4.76, -3.85, 35.92], [-6.45, -7.34, 35.24], [-2.85, -7.47, 35.04], [-4.66, -2.06, 52.77], [-0.85, -2.03, 52.62], [-8.35, -3.9, 51.79], [-0.9, -0.25, 51.7], [-2.72, -3.6, 50.99], [-6.54, -3.83, 50.79], [-8.41, -5.6, 50.19], [-0.81, -1.75, 49.92], [-2.82, -2.04, 49.29], [-6.44, -2.09, 49.04], [-2.2, -3.76, 48.39], [-2.63, -0.38, 48.03], [-4.48, -2.18, 47.67], [-7.72, -1.94, 47.25], [-8.31, -3.92, 46.68], [-0.99, -0.23, 46.37], [-2.63, -3.26, 45.83], [-6.61, -3.74, 45.33], [-8.47, -5.53, 45.12], [-0.77, -1.47, 44.62], [-2.85, -2.02, 44.09], [-6.44, -2.13, 43.78], [-2.13, -3.73, 43.21], [-2.64, -0.41, 42.71], [-4.5, -2.2, 42.52], [-7.72, -1.94, 42.03], [-8.31, -3.92, 41.46], [-0.99, -0.23, 41.15], [-2.63, -3.26, 40.61], [-6.6, -3.74, 40.18], [-8.46, -5.55, 39.81], [-0.8, -1.53, 39.43], [-2.8, -2.02, 38.86], [-6.47, -2.12, 38.57], [-2.29, -3.76, 37.96], [-2.73, -0.35, 37.63], [-4.62, -2.17, 37.05], [-8.01, -1.97, 36.82], [-8.38, -3.86, 36.16], [-1.05, -0.27, 35.92], [-2.72, -3.76, 35.28], [-6.58, -3.93, 35.09]], "relaxed_positions_A": [[-6.51, -0.21, 7.71], [-6.52, -3.23, 7.74], [-4.66, -4.42, 9.34], [-4.65, -1.73, 10.32], [-6.52, -4.42, 11.31], [-6.52, -1.73, 12.29], [-4.65, -2.92, 13.89], [-4.65, -0.56, 13.92], [-6.52, -4.36, 17.13], [-6.52, -2.0, 17.16], [-4.65, -3.19, 18.76], [-4.65, -0.5, 19.74], [-6.52, -3.19, 20.73], [-6.52, -0.5, 21.71], [-4.65, -1.69, 23.3], [-4.65, -4.71, 23.34], [-6.52, -3.13, 26.55], [-6.52, -0.77, 26.58], [-4.65, -1.96, 28.18], [-4.65, -4.65, 29.15], [-6.51, -1.96, 30.14], [-6.51, -4.66, 31.12], [-4.66, -0.48, 32.62], [-4.63, -3.46, 32.72], [-2.79, -0.21, 7.71], [-2.8, -3.23, 7.74], [-8.38, -4.42, 9.34], [-0.93, -1.73, 10.32], [-2.79, -4.42, 11.31], [-2.79, -1.73, 12.29], [-8.38, -2.92, 13.89], [-0.93, -0.56, 13.92], [-2.79, -4.36, 17.13], [-2.79, -2.0, 17.16], [-8.38, -3.19, 18.76], [-0.93, -0.5, 19.74], [-2.79, -3.19, 20.73], [-2.79, -0.5, 21.71], [-0.93, -1.69, 23.3], [-8.38, -4.71, 23.34], [-2.79, -3.13, 26.55], [-2.79, -0.77, 26.58], [-0.93, -1.96, 28.18], [-8.37, -4.66, 29.15], [-2.79, -1.96, 30.13], [-2.79, -4.66, 31.12], [-0.91, -0.47, 32.69], [-8.38, -3.45, 32.64], [-6.51, -5.59, 7.71], [-6.52, -8.61, 7.74], [-4.66, -9.79, 9.34], [-4.65, -7.1, 10.32], [-6.52, -9.8, 11.31], [-6.52, -7.11, 12.29], [-4.65, -8.3, 13.89], [-4.65, -5.94, 13.92], [-6.52, -9.74, 17.13], [-6.52, -7.38, 17.16], [-4.65, -8.57, 18.76], [-4.65, -5.88, 19.74], [-6.52, -8.57, 20.73], [-6.52, -5.88, 21.71], [-4.65, -7.07, 23.3], [-4.65, -10.08, 23.34], [-6.52, -8.51, 26.55], [-6.52, -6.14, 26.58], [-4.65, -7.34, 28.18], [-4.65, -10.02, 29.15], [-6.52, -7.34, 30.15], [-6.51, -10.02, 31.11], [-4.65, -5.82, 32.75], [-4.66, -8.87, 32.76], [-2.79, -5.59, 7.71], [-10.24, -8.61, 7.74], [-8.38, -9.79, 9.34], [-8.38, -7.1, 10.32], [-10.24, -9.8, 11.31], [-2.79, -7.11, 12.29], [-8.38, -8.3, 13.89], [-8.38, -5.94, 13.92], [-10.24, -9.74, 17.13], [-2.79, -7.38, 17.16], [-8.38, -8.57, 18.76], [-8.38, -5.88, 19.74], [-10.24, -8.57, 20.73], [-2.79, -5.88, 21.71], [-8.38, -7.07, 23.3], [-8.38, -10.08, 23.34], [-10.24, -8.51, 26.55], [-2.79, -6.14, 26.58], [-8.38, -7.34, 28.18], [-8.37, -10.01, 29.14], [-2.79, -7.34, 30.15], [-10.23, -10.01, 31.11], [-8.38, -5.8, 32.79], [-8.36, -8.88, 32.79], [-4.69, -9.23, 52.8], [-8.32, -9.2, 52.66], [-4.65, -0.32, 51.83], [-8.37, -7.42, 51.73], [-6.47, -0.01, 51.02], [-2.84, -0.25, 50.82], [-4.71, -2.02, 50.23], [-8.28, -8.92, 49.96], [-10.29, -9.21, 49.32], [-6.47, -9.26, 49.08], [-5.95, -0.17, 48.43], [-2.65, -7.55, 48.06], [-4.5, -9.35, 47.71], [-7.74, -9.11, 47.28], [-4.61, -0.33, 46.71], [-8.46, -7.4, 46.4], [-10.1, -10.43, 45.87], [-2.91, -0.15, 45.37], [-4.78, -1.94, 45.16], [-8.24, -8.64, 44.66], [-10.32, -9.19, 44.12], [-6.47, -9.3, 43.81], [-5.88, -0.15, 43.24], [-2.67, -7.58, 42.75], [-4.53, -9.37, 42.56], [-7.74, -9.11, 42.06], [-4.61, -0.33, 41.5], [-8.46, -7.4, 41.19], [-10.1, -10.43, 40.65], [-2.9, -0.15, 40.21], [-4.76, -1.97, 39.85], [-8.26, -8.69, 39.46], [-10.28, -9.18, 38.88], [-6.49, -9.27, 38.6], [-6.01, -0.17, 38.0], [-2.75, -7.52, 37.65], [-4.62, -9.34, 37.07], [-8.02, -9.13, 36.86], [-4.66, -0.26, 36.2], [-8.47, -7.43, 35.95], [-6.46, -0.16, 35.33], [-2.87, -0.33, 35.12], [-8.41, -5.64, 52.8], [-4.59, -5.61, 52.66], [-4.65, -7.49, 51.83], [-4.65, -3.83, 51.73], [-6.47, -7.18, 51.02], [-2.84, -7.42, 50.82], [-4.71, -9.19, 50.23], [-4.56, -5.34, 49.96], [-6.57, -5.63, 49.32], [-2.75, -5.68, 49.08], [-5.95, -7.34, 48.43], [-6.38, -3.97, 48.06], [-8.23, -5.77, 47.71], [-4.02, -5.52, 47.28], [-4.61, -7.5, 46.71], [-4.73, -3.82, 46.4], [-6.38, -6.84, 45.87], [-2.91, -7.32, 45.37], [-4.78, -9.11, 45.16], [-4.52, -5.05, 44.66], [-6.59, -5.61, 44.12], [-2.75, -5.71, 43.81], [-5.88, -7.31, 43.24], [-6.39, -3.99, 42.75], [-8.25, -5.78, 42.56], [-4.02, -5.52, 42.06], [-4.61, -7.5, 41.5], [-4.73, -3.82, 41.19], [-6.38, -6.84, 40.65], [-2.9, -7.32, 40.21], [-4.76, -9.13, 39.85], [-4.54, -5.11, 39.46], [-6.55, -5.6, 38.88], [-2.77, -5.7, 38.61], [-6.01, -7.34, 37.99], [-6.46, -3.93, 37.67], [-8.33, -5.76, 37.1], [-4.3, -5.55, 36.86], [-4.64, -7.44, 36.16], [-4.76, -3.85, 35.97], [-6.45, -7.34, 35.3], [-2.84, -7.47, 35.1], [-4.69, -2.06, 52.8], [-0.87, -2.03, 52.66], [-8.37, -3.91, 51.83], [-0.93, -0.25, 51.73], [-2.75, -3.6, 51.02], [-6.56, -3.83, 50.82], [-8.43, -5.6, 50.23], [-0.84, -1.75, 49.96], [-2.85, -2.04, 49.32], [-6.47, -2.09, 49.08], [-2.22, -3.76, 48.43], [-2.65, -0.38, 48.06], [-4.5, -2.18, 47.71], [-7.74, -1.94, 47.28], [-8.33, -3.92, 46.71], [-1.01, -0.23, 46.4], [-2.66, -3.26, 45.87], [-6.64, -3.74, 45.37], [-8.5, -5.53, 45.16], [-0.79, -1.47, 44.66], [-2.87, -2.02, 44.12], [-6.47, -2.13, 43.81], [-2.16, -3.73, 43.24], [-2.67, -0.41, 42.75], [-4.53, -2.2, 42.56], [-7.74, -1.94, 42.06], [-8.33, -3.92, 41.5], [-1.01, -0.23, 41.19], [-2.66, -3.26, 40.65], [-6.63, -3.74, 40.21], [-8.49, -5.55, 39.85], [-0.82, -1.52, 39.46], [-2.83, -2.01, 38.88], [-6.49, -2.11, 38.61], [-2.29, -3.76, 38.0], [-2.74, -0.34, 37.66], [-4.61, -2.17, 37.09], [-8.02, -1.97, 36.85], [-8.37, -3.86, 36.2], [-1.05, -0.27, 35.96], [-2.72, -3.78, 35.33], [-6.58, -3.94, 35.13]], "largest_force_eV_per_A": 0.045}, "notes_on_the_results": {"warnings": ["ZrO₂'s bare levels, and so the dipole, are those of its partly filled plane, and may be far from a real surface's. So may the line-up, where the crystals hardly bond."]}, "run_times": ["structure search with the learned potential PET-MAD and D3 (222 atoms): 488 s on 16 vCPUs (AMD EPYC).", "r²SCAN+rVV10 potentials and edges of a bulk crystal in our DFT code, 2 runs (8 to 12 atoms): 6 to 8 s each on 16 vCPUs (AMD EPYC, Intel Xeon).", "HSE06 band edges of a bulk crystal in our DFT code, 2 runs (8 to 12 atoms): 8 to 15 s each on 16 vCPUs (AMD EPYC).", "r²SCAN+rVV10 relaxation of a slab in our DFT code, 3 runs (96 to 222 atoms): 62 to 640 s each on 16 vCPUs (AMD EPYC).", "r²SCAN+rVV10 single point of a slab in our DFT code, 3 runs (96 to 222 atoms): 66 to 521 s each on 16 vCPUs (AMD EPYC, Intel Xeon)."]}